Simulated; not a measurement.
{"reaction": "WCl5 + Si(OCH3)(OSiH3)3 → W(OSi(OSiH3)3)Cl4 + CH3Cl", "site": "Si(OCH3)(OSiH3)3 stands for a methoxy group. The surface is silica.", "what": "Exchange. It breaks W–Cl and C–O, and makes W–O and C–Cl.", "about": "In area-selective deposition, unwanted growth often starts at a few sites or flaws of the surface that should stay bare. This is one first reaction at such a site, of a precursor, a fragment of one, an inhibitor, a co-reactant or a by-product. The second reactant is a small molecule that stands for one site of a surface, and its other groups only cap the bonds that would go on into the solid. It's free in the gas, so it lacks the solid's stiffness, crowding and neighbouring sites, and a cap that bends round and binds can set a value or a trend. Each molecule is taken as a monomer, though some dimerise, as many of Al's do. The entropies and rates are those of two free molecules, so they don't give a chance of sticking to a surface. The reaction was listed by rule, so the same pair may react faster in another way, and its molecules may never have been made. A complex may be held by a cap, and needn't be the lowest. Formulas show which atoms were joined at the start, and no multiple bonds.", "method": {"program": "PySCF 2.15.1, in Gaussian basis sets with density fitting. Elements beyond Kr have scalar-relativistic core potentials, and lighter ones no relativity.", "search": "The learned potential OrbMol-v2 searched each molecule's shapes, conformers and spins. It sought the path from random guesses with the bonds half made, and by drawing the free molecules together, and followed each saddle down on both sides. Isomers of one complex are taken to interconvert freely.", "structures": "The lowest few forms of each molecule and the lowest path's saddles were relaxed in ωB97X-D3(BJ), in def2-TZVP with def2-SVP on C and H. So were that path's intermediates, and the reactants' complex and the deepest one where the potential binds them by over 34 kJ/mol, in one whole spin. That functional also gave the harmonic vibrations (by finite differences), the dipoles, the Mayer bond orders and the Hirshfeld charges, whose free atoms are spherical, spin-restricted Hartree–Fock ones.", "energies": "Single points on those structures in def2-TZVPD, with no counterpoise correction. ωB97M-V is the main method, and each molecule has the spin that is lowest in it. Open shells are unrestricted, and so is a singlet saddle, pair's complex or molecule with a partly filled d shell, where ωB97X-D3(BJ) finds that lower. Those states were tested for stability only in that functional, from which the others start. The d⁰ molecules of Cr, Ru and Os were tested too, unless a doubt says otherwise, but are taken as open shells only where all four functionals prefer that by 8 kJ/mol or more, since exact exchange favours it. Other singlet molecules are restricted and untested. r²SCAN has no exact exchange, and usually puts barriers too low. Spin–orbit coupling is left out, but for the levels of free O, OH and halogen atoms, which are from separate first-order PBE0 runs in our DFT code.", "thermal_terms": "Ideal gases at 1 bar, of rigid rotors with unscaled harmonic vibrations, each in one conformer. The entropy of modes under about 100 cm⁻¹ is damped by Grimme's formula. All the methods share these terms.", "rates": "Transition-state theory from the free reactants over each saddle, with Eckart's tunnelling. That is in series with their meeting, as hard spheres 5 Å across, and with the products' parting, by detailed balance with such a meeting (or for a single product, with its falling apart at kT/h). They're forward rates, in the limit of high pressure, with any complex in a steady state. An error of 10 kJ/mol changes one eightfold at 300 °C. The shared entropies' error can be tenfold too, and isn't in the spread."}, "known_errors": ["Against measurements on small molecules, ωB97M-V missed three of our five marks. Its reaction enthalpies are off by 7 kJ/mol on average (8%) in 27 cases with no transition metal, which passed, and by 20 (24%) in 14 with one, which missed. Its 16 rates of abstraction are off threefold on average, which passed. Its 12 other rates are off twentyfold, and their changes between like cases by 106%, which missed. The worst are its only two of transition metals: Ti(NMe2)4 with NH3 is ten million times too slow, for no known reason, and Fe(CO)4 with H2, which changes spin, 20,000 times too fast. Its 20 activation energies are off by 7 kJ/mol (42%), which missed. In that order CCSD(T), which lacks that Ti case, is off by 6%, 16%, elevenfold, eightfold and 21%. Four more cases have no calculated rate. Nearly all the rates are of silanes and germanes, and none is of Mo, W, Ru, Rh or Ir, nor of an exchange between centres, a silylation, an addition to an oxo or a transfer of O.", "In 47 random cases with a rate, most of them small, a separate search from other random starts gave one over ten times higher in 1 (2%), by 300,000 times, and over ten times lower in 2.", "DFT refines only the potential's lowest saddle for a stage, unless that fails. ", "No site's model was checked against a measurement on a surface. So a small difference between two sites may be chance."], "molecules": {"WCl5": {"spin": "doublet", "reacting_bonds": ["W–Cl 2.30 Å, order 1.10"], "charges_e": ["W +0.51"], "dipole_D": 0.77, "symmetry_number": 6}, "Si(OCH3)(OSiH3)3": {"spin": "singlet", "reacting_bonds": ["C–O 1.42 Å, order 0.87"], "charges_e": ["C -0.02"], "dipole_D": 1.13, "symmetry_number": 1}, "W(OSi(OSiH3)3)Cl4": {"spin": "doublet", "reacting_bonds": ["W–O 1.79 Å, order 1.28"], "charges_e": ["W +0.61"], "dipole_D": 2.88, "symmetry_number": 1}, "CH3Cl": {"spin": "singlet", "reacting_bonds": ["C–Cl 1.77 Å, order 0.97"], "charges_e": ["C -0.08"], "dipole_D": 1.95, "symmetry_number": 3}}, "reaction_enthalpy_at_298_K_kJ_mol": {"ωB97M-V": -80.4, "PW6B95-D3(BJ)": -78.2, "PBE0-D3(BJ)": -72.0, "r²SCAN-D4": -66.3, "range": "14.1 kJ/mol, 19% of their mean size", "signs": "agree"}, "of_which_zero_point_kJ_mol": -0.9, "reaction_entropy_at_298_K_J_mol_K": -43.6, "ωB97M-V_reaction_free_energy_at_1_bar_kJ_mol": {"100 °C": -64.5, "200 °C": -60.8, "300 °C": -57.3, "400 °C": -53.9}, "paths": [{"whole_spin": "doublet", "tries": 248, "path": "The lowest that one search found. A lower one may exist.", "another_search": "Those tries were in two searches, and the other's path is 2.3 powers of ten slower at 300 °C in ωB97M-V.", "stages": [{"saddle_between": "the reactants' complex and an intermediate that of the reacting bonds has only the old W–Cl and the new W–O, by descents on the potential, whose saddle is like this one", "imaginary_mode_cm-1": "777i", "enthalpy_over_the_free_reactants_at_298_K_kJ_mol": {"ωB97M-V": 101.9, "PW6B95-D3(BJ)": 62.1, "PBE0-D3(BJ)": 70.8, "r²SCAN-D4": 29.6, "range": "72.3 kJ/mol, 109% of their mean size", "signs": "agree"}, "of_which_zero_point_kJ_mol": -8.8, "entropy_at_298_K_J_mol_K": -210.6, "parting": ["W–Cl 2.30 Å, order 1.09", "C–O 2.26 Å, order 0.16"], "forming": ["W–O 1.86 Å, order 1.06", "C–Cl 3.47 Å, order 0.00"], "other_bonds_between_the_two": ["W–C 3.56 Å, order 0.20"], "charge_on_the_first_reactants_atoms_e": 0.0, "spin_on_them": 0.41, "structure_Å": "W 0.00 0.00 0.00; Cl 1.96 -1.09 0.44; Cl 0.99 2.04 -0.25; Cl -2.05 1.07 -0.31; Cl 0.30 -0.35 -2.24; Cl -0.22 0.36 2.26; C -0.49 -3.06 1.75; H 0.18 -3.64 1.12; H -0.07 -2.33 2.44; H -1.50 -3.44 1.93; O -0.97 -1.59 0.11; Si -2.37 -2.28 -0.51; O -2.66 -1.68 -1.96; Si -3.45 -0.56 -2.87; H -2.50 0.48 -3.34; H -4.55 0.05 -2.08; H -4.02 -1.28 -4.03; O -3.54 -2.03 0.55; Si -4.26 -0.93 1.56; H -5.21 -1.70 2.39; H -4.99 0.08 0.76; H -3.24 -0.29 2.42; O -2.08 -3.86 -0.66; Si -1.84 -4.84 -1.98; H -1.51 -6.19 -1.46; H -0.71 -4.31 -2.79; H -3.07 -4.89 -2.79"}, {"saddle_between": "an intermediate that of the reacting bonds has only the old W–Cl and the new W–O and the products' complex, by descents on the potential, whose saddle is like this one", "imaginary_mode_cm-1": "496i", "enthalpy_over_the_free_reactants_at_298_K_kJ_mol": {"ωB97M-V": 84.2, "PW6B95-D3(BJ)": 40.0, "PBE0-D3(BJ)": 48.7, "r²SCAN-D4": 10.0, "range": "74.2 kJ/mol, 162% of their mean size", "signs": "agree"}, "of_which_zero_point_kJ_mol": -11.0, "entropy_at_298_K_J_mol_K": -205.8, "parting": ["W–Cl 2.29 Å, order 1.09", "C–O 3.51 Å, order 0.00"], "forming": ["W–O 1.82 Å, order 1.21", "C–Cl 2.64 Å, order 0.15"], "other_bonds_between_the_two": ["W–C 3.95 Å, order 0.14"], "charge_on_the_first_reactants_atoms_e": 0.09, "spin_on_them": 0.24, "structure_Å": "W 0.00 0.00 0.00; Cl 1.79 -1.31 0.58; Cl -1.14 -0.54 1.90; Cl -0.87 -1.83 -1.07; Cl 0.93 1.78 1.08; Cl 1.18 0.61 -1.93; C -3.46 -1.84 -0.55; H -3.39 -1.30 0.40; H -3.56 -2.92 -0.53; H -3.67 -1.29 -1.47; O -1.38 0.99 -0.67; Si -2.18 1.57 -2.01; O -2.11 0.45 -3.16; Si -1.20 -0.01 -4.46; H -2.14 -0.34 -5.55; H -0.40 -1.20 -4.10; H -0.32 1.11 -4.88; O -1.48 2.95 -2.44; Si -0.12 3.87 -2.53; H 0.62 3.79 -1.26; H -0.56 5.26 -2.78; H 0.73 3.40 -3.66; O -3.70 1.79 -1.56; Si -4.67 1.76 -0.23; H -5.25 3.11 -0.03; H -3.87 1.37 0.96; H -5.75 0.77 -0.46"}], "lowest_complexes_found": [{"what": "the products' complex", "enthalpy_over_the_free_reactants_at_298_K_kJ_mol": {"ωB97M-V": -114.4, "PW6B95-D3(BJ)": -115.1, "PBE0-D3(BJ)": -105.2, "r²SCAN-D4": -100.3, "range": "14.8 kJ/mol, 14% of their mean size", "signs": "agree"}, "entropy_at_298_K_J_mol_K": -214.5, "parting": ["W–Cl 2.67 Å, order 0.37", "C–O 3.08 Å, order 0.00"], "forming": ["W–O 1.83 Å, order 1.17", "C–Cl 1.78 Å, order 0.92"], "charge_on_the_first_reactants_atoms_e": 0.06, "spin_on_them": 1.0}, {"what": "the reactants' complex", "enthalpy_over_the_free_reactants_at_298_K_kJ_mol": {"ωB97M-V": -80.1, "PW6B95-D3(BJ)": -84.8, "PBE0-D3(BJ)": -72.8, "r²SCAN-D4": -68.4, "range": "16.4 kJ/mol, 21% of their mean size", "signs": "agree"}, "entropy_at_298_K_J_mol_K": -221.3, "parting": ["W–Cl 2.31 Å, order 1.09", "C–O 1.46 Å, order 0.81"], "forming": ["W–O 2.21 Å, order 0.32", "C–Cl 3.22 Å, order 0.00"], "charge_on_the_first_reactants_atoms_e": -0.07, "spin_on_them": 0.98}, {"what": "an intermediate that of the reacting bonds has only the old W–Cl and the new W–O", "enthalpy_over_the_free_reactants_at_298_K_kJ_mol": {"ωB97M-V": 69.5, "PW6B95-D3(BJ)": 38.8, "PBE0-D3(BJ)": 46.2, "r²SCAN-D4": 10.2, "range": "59.3 kJ/mol, 144% of their mean size", "signs": "agree"}, "entropy_at_298_K_J_mol_K": -177.4, "parting": ["W–Cl 2.28 Å, order 1.13", "C–O 3.17 Å, order 0.00"], "forming": ["W–O 1.81 Å, order 1.27", "C–Cl 3.65 Å, order 0.00"], "charge_on_the_first_reactants_atoms_e": 0.13, "spin_on_them": 0.01}]}], "rates": {"°C": [100, 200, 300, 400], "log10_rate_constant_cm3_per_molecule_and_s": {"ωB97M-V": [-31.4, -28.2, -26.0, -24.4], "PW6B95-D3(BJ)": [-25.9, -23.8, -22.4, -21.3], "PBE0-D3(BJ)": [-27.1, -24.7, -23.1, -22.0], "r²SCAN-D4": [-21.3, -20.2, -19.4, -18.8], "range": [10.1, 8.0, 6.6, 5.6]}, "ωB97M-V_log10_chance_per_collision": [-21.7, -18.5, -16.4, -14.8], "ωB97M-V_limited_at_300_°C_by": "a saddle", "ωB97M-V_tunnelling_factor_at_the_highest_saddle": [1.5, 1.3, 1.2, 1.1]}, "doubts": ["An open 5d shell has strong spin–orbit coupling, which is left out, and can move these energies by tens of kJ/mol."], "run_times": ["search over shapes, conformers and spins, with the learned potential OrbMol-v2, 4 runs (5 to 22 atoms): 14 to 147 s each on 4 vCPUs (AMD EPYC).", "ωB97X-D3(BJ) relaxations and vibrations, and single points in four functionals, in PySCF, 2 runs (6 to 21 atoms): 1,387 to 1,793 s each on 16 vCPUs (AMD EPYC).", "ωB97X-D3(BJ) relaxations and vibrations, and single points in four functionals, in PySCF (22 atoms): 12,133 s on 32 vCPUs (AMD EPYC).", "ωB97X-D3(BJ) relaxations and vibrations, and single points in four functionals, in PySCF (5 atoms): 38 s on 4 vCPUs (AMD EPYC).", "search for a reaction's path, with the learned potential OrbMol-v2, 2 runs (27 atoms): 1,236 to 1,376 s each on 16 vCPUs (AMD EPYC).", "ωB97X-D3(BJ) saddle search and vibrations, and single points in four functionals, in PySCF, 3 runs (27 atoms): 12,715 to 21,787 s each on 32 vCPUs (AMD EPYC).", "ωB97X-D3(BJ) relaxation of a complex, its vibrations, and single points in four functionals, in PySCF, 5 runs (27 atoms): 12,810 to 24,107 s each on 32 vCPUs (AMD EPYC)."]}